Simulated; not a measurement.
{"material": "Pm-3n W(100) on R-3m MgCN₂(01-12)", "family": "metals on semiconductors and insulators", "design": {"substrate": "MgCN2", "film": "W Pm-3n", "fit": 1}, "method": "One abrupt interface between two stoichiometric slabs in vacuum, at 0 K, with the film strained to the substrate. Indices are on the axes of each space group's standard setting. Each crystal was relaxed beforehand in r²SCAN+rVV10 in VASP. The learned potential PET-MAD ranked its faces and endings, and with D3 chose the arrangement, and but for magnetic metals and some other magnets set the film's thinning and inner displacements and each slab's far face, which DFT holds as they are. r²SCAN+rVV10 in our DFT code (PAW, 480 eV, dipole correction) relaxed up to 6 Å on each side of the interface, and the same atoms of each slab alone, for up to three pairs of endings. The values are those of the pair with the highest work of separation less the cost of its two cuts, which is the potential's less what the bare slabs gain in DFT. Band edges are those of the unstrained bulk crystals in HSE06, plus any spin–orbit shift from r²SCAN in VASP, lined up by the atoms' potentials in each slab's middle, and followed to the interface along any field there.", "check_against_measurements": {"summary": "The barriers were compared with published measurements on 249 pairs, whatever face was measured and with a pair's two barriers related by its measured gap, and were 0.45 eV off for electrons and 0.53 for holes (root mean square), with the largest misses on wide gaps. Their differences between two substrates under one metal beat predicting none, though for electrons only narrowly without the gaps of over 5 eV, but those between two metals on one substrate didn't: they were 0.44 eV off against 0.38, though 70% of those measured at 0.2 eV or more had the right sign. The works were compared with those of 62 pairs, mostly from liquid drops on ceramics or glass and then raised by 28% (the median by which the solid metals' calculated surface energies exceed their liquids' measured surface tensions), and were 0.76 J/m² too high on average, most of all on nitrides, SiC and diamond, and their differences were worse than predicting none (1.04 against 0.54 J/m²). The dipole is unchecked. Where two metals' barriers were calculated to differ by 0.65 eV or more, the measured difference was typically a third of that, so a ranking of metals is the calculation's, and may not hold in real contacts. The 25 electron barriers that were calculated at 0.6 eV or less, with 1.5 eV or more for holes, were 0.5 eV too low on average. About a fifth of the library was added after this comparison: most of its magnets, ordered alloys and semimetals, every crystal of over 24 atoms, and those with Pr, Nd or a noble gas. Eleven electron barriers with those metals, seven of them Cr's, were then 0.77 eV off, or 0.43 without Cr on BN, which was 2.2 eV too low. Three more were stopped unfinished.", "properties": {"electron barrier": {"bar": "missed, with an error in a change of substrate of 0.63 eV, against a bar of 0.40 and 1.31 for predicting no change", "least_change_taken_as_resolved": "0.65 eV"}, "hole barrier": {"bar": "missed, with an error in a change of substrate of 0.80 eV, against a bar of 0.40 and 1.71 for predicting no change", "least_change_taken_as_resolved": "0.8 eV"}}, "failed": {"a barrier's change between two metals on one substrate": "an error of 0.44 eV, against a bar of 0.40 and 0.38 for predicting no change", "work of separation": "an error in a change of 1.04 J/m², against a bar of 0.45 and 0.54 for predicting no change"}}, "known_limit": "Against measurements of liquid metals on crystals with a gap, this method's works of separation did worse than predicting no change. They are those of ideal, clean faces, and can be many times the measured ones, above all on diamond, SiC and nitrides. Our DFT code often warns that a k-mesh, which is shifted off Γ, lacks the crystal's symmetry. For 107 bulk crystals with that warning, the HSE06 gaps were within 0.1 eV of VASP's. Its effect on the slabs is untested.", "warnings": ["Nothing tests how far the two crystals would react in time, or whether this interface could be grown. Other faces, endings or oxygen contents can give very different values."], "substrate": {"formula": "MgCN2", "space_group": "R-3m", "lattice_lengths_A": [3.243, 3.243, 14.116], "face": "(01-12)", "cells_in_the_ending": 1, "outer_planes_before_relaxing": "N, MgC at 0.5 Å, N at 0.9 Å, N at 2.6 Å", "on_the_relaxed_bare_face": "each element's outermost atom lies at a depth of 0.0 Å for N, 0.3 Å for C and 0.5 Å for Mg", "hse06_gap_eV": 5.03, "r2scan_rvv10_gap_without_spin_orbit_coupling_eV": 4.21, "spin_orbit_coupling_included": false, "bare_ionisation_energy_eV": 6.16, "bare_electron_affinity_eV": 1.14}, "film": {"formula": "W", "space_group": "Pm-3n", "lattice_lengths_A": [5.037, 5.037, 5.037], "face": "(100)", "cells_in_the_ending": 1, "outer_planes_before_relaxing": "W₃, W at 1.3 Å, W₃ at 2.5 Å", "note": "The lattice lengths are the unstrained crystal's, and the bare levels the strained film's.", "bare_work_function_eV": 5.21}, "fit": "2 cells of W(100) on 3 of MgCN₂(01-12), with [010] along [01-1-1], in 49.3 Å² and 124 atoms; the film is strained by +0.5% and −3.4% in the plane and +1.0% along its normal", "values": {"electron_barrier_eV": 1.86, "hole_barrier_eV": 3.16, "work_of_separation_J_per_m2": 1.44, "shortest_distance_across_A": 2.19, "interface_dipole_eV": 2.21}, "standard_errors": {}, "definitions": {"electron_barrier_eV": "The substrate's conduction edge less the Fermi level.", "hole_barrier_eV": "The Fermi level less the substrate's valence edge.", "work_of_separation_J_per_m2": "The energy to part the interface into two relaxed slabs, with the film still strained.", "shortest_distance_across_A": "The shortest distance between an atom of the substrate and one of the film.", "interface_dipole_eV": "How far joining raises the film's levels against the substrate's, from where a common vacuum level puts them."}, "search": ["the learned potential PET-MAD, with D3's dispersion, relaxed 32 placings of 2 pairs of endings, and has a work of separation of 1.49 J/m² for this one", "MgCN₂ ends, before relaxing and in one cell of its face, in N, MgC at 0.5 Å, N at 0.9 Å, N at 2.6 Å", "W ends, before relaxing and in one cell of its face, in W₃, W at 1.3 Å, W₃ at 2.5 Å"], "other_endings": ["in the same DFT with W ending in W, W₃ at 1.3 Å, W at 2.5 Å, which ranks 0.19 J/m² behind: electron barrier 2.16 eV, hole barrier 2.87 eV, dipole +1.14 eV and work of separation 1.16 J/m², with a bare work function of 4.43 eV for W and W–N nearest across (its joined cell's furthest atom, of N, moved 0.21 Å)"], "bonding": "shortest distance across 2.19 Å (W–N, the film's atom first); contacts within 1.17 times their covalent radii and 0.7 Å of both atoms' shortest: W–N 12.2 per nm² at 2.19–2.38 Å, W–C 8.1 per nm² at 2.22–2.25 Å, W–Mg 8.1 per nm² at 2.87–2.98 Å", "structure": {"cell_A": [[0.0, 5.064, 0.0], [-9.729, 0.0, 0.0], [0.0, 0.0, 43.2]], "symbols": "N Mg C N N Mg C N N Mg C N N Mg C N N Mg C N N Mg C N N Mg C N N Mg C N N Mg C N N Mg C N N Mg C N N Mg C N N Mg C N N Mg C N N Mg C N N Mg C N N Mg C N N Mg C N N Mg C N N Mg C N N Mg C N W W W W W W W W W W W W W W W W W W W W W W W W W W W W W W W W W W W W W W W W", "substrate_atoms": 84, "positions_from_the_learned_potential_A": [[-4.87, 2.48, 6.79], [-3.24, 3.78, 7.23], [-4.86, 1.31, 7.11], [-4.86, 0.13, 7.48], [-3.24, 3.56, 9.36], [-4.87, 4.95, 9.72], [-6.49, 2.41, 9.77], [-6.49, 1.26, 10.18], [-4.86, 4.58, 11.9], [-6.49, 0.91, 12.36], [-4.86, 3.44, 12.36], [-4.86, 2.3, 12.81], [-3.24, 0.56, 14.51], [-4.86, 1.95, 14.97], [-3.24, 4.48, 14.97], [-6.49, 3.34, 15.42], [-4.86, 1.59, 17.12], [-6.49, 2.99, 17.58], [-4.86, 0.46, 17.58], [-4.86, 4.38, 18.03], [-3.23, 2.7, 19.79], [-4.86, 4.09, 20.12], [-6.5, 1.55, 20.18], [-6.49, 0.39, 20.59], [-4.86, 3.81, 22.33], [-6.51, 0.29, 22.67], [-4.86, 2.74, 22.87], [-4.86, 1.58, 23.36], [-1.62, 2.48, 6.79], [-0.0, 3.78, 7.23], [-1.62, 1.31, 7.11], [-1.62, 0.13, 7.48], [-0.0, 3.56, 9.36], [-1.62, 4.95, 9.72], [-3.24, 2.41, 9.77], [-3.24, 1.26, 10.18], [-1.62, 4.58, 11.9], [-3.24, 0.91, 12.36], [-1.62, 3.44, 12.36], [-1.62, 2.3, 12.81], [-0.0, 0.56, 14.51], [-1.62, 1.95, 14.97], [-0.0, 4.48, 14.97], [-3.24, 3.34, 15.42], [-1.62, 1.59, 17.12], [-3.24, 2.99, 17.58], [-1.62, 0.46, 17.58], [-1.62, 4.38, 18.03], [-9.73, 2.6, 19.91], [-1.62, 4.04, 20.17], [-3.23, 1.55, 20.18], [-3.24, 0.39, 20.59], [-1.82, 3.88, 22.87], [-3.22, 0.29, 22.67], [-1.71, 2.69, 23.37], [-1.44, 1.49, 23.02], [-8.11, 2.48, 6.79], [-6.49, 3.78, 7.23], [-8.11, 1.31, 7.11], [-8.11, 0.13, 7.48], [-6.49, 3.56, 9.36], [-8.11, 4.95, 9.72], [-0.0, 2.41, 9.77], [-0.0, 1.26, 10.18], [-8.11, 4.58, 11.9], [0.0, 0.91, 12.36], [-8.11, 3.44, 12.36], [-8.11, 2.3, 12.81], [-6.49, 0.56, 14.51], [-8.11, 1.95, 14.97], [-6.49, 4.48, 14.97], [-9.73, 3.34, 15.42], [-8.11, 1.59, 17.12], [0.0, 2.99, 17.58], [-8.11, 0.46, 17.58], [-8.11, 4.38, 18.03], [-6.49, 2.69, 19.79], [-8.11, 4.04, 20.17], [-9.73, 1.44, 20.29], [-9.73, 0.27, 20.65], [-7.9, 3.87, 22.87], [-9.73, 0.03, 22.81], [-8.01, 2.69, 23.38], [-8.28, 1.49, 23.02], [-4.85, 3.95, 36.41], [-7.29, 3.96, 35.43], [-6.08, 1.43, 35.21], [-3.63, 1.42, 35.21], [-4.86, 3.96, 34.01], [-4.86, 1.42, 32.74], [-7.29, 0.15, 32.75], [-7.29, 2.7, 32.75], [-4.86, 3.96, 31.46], [-7.3, 3.96, 30.2], [-6.08, 1.42, 30.2], [-3.65, 1.42, 30.2], [-4.86, 3.96, 28.87], [-4.86, 1.43, 27.73], [-7.3, 0.15, 27.68], [-7.31, 2.7, 27.7], [-4.86, 3.98, 26.24], [-7.37, 3.96, 25.06], [-6.06, 1.42, 25.41], [-3.66, 1.42, 25.42], [-9.72, 3.95, 36.41], [-2.42, 3.96, 35.43], [-1.22, 1.43, 35.21], [-8.5, 1.42, 35.21], [-9.72, 3.96, 34.01], [-9.73, 1.42, 32.74], [-2.43, 0.15, 32.75], [-2.43, 2.7, 32.75], [-9.73, 3.96, 31.46], [-2.43, 3.96, 30.2], [-1.21, 1.42, 30.2], [-8.51, 1.42, 30.2], [-9.73, 3.95, 28.9], [-9.73, 1.43, 27.69], [-2.42, 0.15, 27.68], [-2.42, 2.7, 27.7], [-9.73, 3.98, 26.28], [-2.35, 3.96, 25.06], [-1.24, 1.43, 25.21], [-8.49, 1.43, 25.21]], "relaxed_positions_A": [[-4.87, 2.48, 6.79], [-3.24, 3.78, 7.23], [-4.86, 1.31, 7.11], [-4.86, 0.13, 7.48], [-3.24, 3.56, 9.36], [-4.87, 4.95, 9.72], [-6.49, 2.41, 9.77], [-6.49, 1.26, 10.18], [-4.86, 4.58, 11.9], [-6.49, 0.91, 12.36], [-4.86, 3.44, 12.36], [-4.86, 2.3, 12.81], [-3.24, 0.56, 14.51], [-4.86, 1.95, 14.97], [-3.24, 4.48, 14.97], [-6.49, 3.34, 15.42], [-4.86, 1.59, 17.12], [-6.49, 2.99, 17.58], [-4.86, 0.46, 17.58], [-4.86, 4.38, 18.03], [-3.24, 2.7, 19.75], [-4.86, 4.08, 20.14], [-6.49, 1.55, 20.14], [-6.49, 0.39, 20.54], [-4.86, 3.87, 22.29], [-6.5, 0.31, 22.64], [-4.86, 2.79, 22.82], [-4.86, 1.62, 23.28], [-1.62, 2.48, 6.79], [-0.0, 3.78, 7.23], [-1.62, 1.31, 7.11], [-1.62, 0.13, 7.48], [-0.0, 3.56, 9.36], [-1.62, 4.95, 9.72], [-3.24, 2.41, 9.77], [-3.24, 1.26, 10.18], [-1.62, 4.58, 11.9], [-3.24, 0.91, 12.36], [-1.62, 3.44, 12.36], [-1.62, 2.3, 12.81], [0.0, 0.56, 14.51], [-1.62, 1.95, 14.97], [0.0, 4.48, 14.97], [-3.24, 3.34, 15.42], [-1.62, 1.59, 17.12], [-3.24, 2.99, 17.58], [-1.62, 0.46, 17.58], [-1.62, 4.38, 18.03], [-9.73, 2.6, 19.84], [-1.62, 4.02, 20.24], [-3.24, 1.55, 20.14], [-3.24, 0.39, 20.54], [-1.82, 3.9, 22.75], [-3.23, 0.31, 22.64], [-1.67, 2.72, 23.29], [-1.43, 1.5, 22.95], [-8.11, 2.48, 6.79], [-6.49, 3.78, 7.23], [-8.11, 1.31, 7.11], [-8.11, 0.13, 7.48], [-6.49, 3.56, 9.36], [-8.11, 4.95, 9.72], [-0.0, 2.41, 9.77], [-0.0, 1.26, 10.18], [-8.11, 4.58, 11.9], [0.0, 0.91, 12.36], [-8.11, 3.44, 12.36], [-8.11, 2.3, 12.81], [-6.49, 0.56, 14.51], [-8.11, 1.95, 14.97], [-6.49, 4.48, 14.97], [-9.73, 3.34, 15.42], [-8.11, 1.59, 17.12], [0.0, 2.99, 17.58], [-8.11, 0.46, 17.58], [-8.11, 4.38, 18.03], [-6.49, 2.7, 19.75], [-8.1, 4.02, 20.24], [-9.73, 1.44, 20.22], [-9.73, 0.27, 20.58], [-7.91, 3.9, 22.75], [-9.73, 0.05, 22.76], [-8.06, 2.72, 23.29], [-8.29, 1.5, 22.95], [-4.86, 4.01, 36.36], [-7.29, 4.01, 35.37], [-6.08, 1.48, 35.16], [-3.63, 1.48, 35.16], [-4.86, 4.01, 33.95], [-4.86, 1.48, 32.68], [-7.29, 0.21, 32.7], [-7.29, 2.75, 32.7], [-4.86, 4.01, 31.4], [-7.3, 4.01, 30.15], [-6.08, 1.48, 30.15], [-3.65, 1.48, 30.15], [-4.86, 4.02, 28.79], [-4.86, 1.5, 27.67], [-7.3, 0.2, 27.61], [-7.3, 2.75, 27.64], [-4.86, 4.05, 26.13], [-7.39, 3.99, 24.99], [-6.06, 1.49, 25.34], [-3.66, 1.5, 25.34], [-9.72, 4.01, 36.36], [-2.43, 4.01, 35.37], [-1.22, 1.48, 35.16], [-8.5, 1.48, 35.16], [-9.72, 4.01, 33.95], [-9.73, 1.48, 32.68], [-2.43, 0.21, 32.7], [-2.43, 2.75, 32.7], [-9.73, 4.01, 31.4], [-2.43, 4.01, 30.15], [-1.21, 1.48, 30.15], [-8.51, 1.48, 30.15], [-9.73, 4.0, 28.83], [-9.73, 1.46, 27.63], [-2.42, 0.2, 27.61], [-2.42, 2.75, 27.64], [-9.73, 4.02, 26.23], [-2.34, 3.99, 24.99], [-1.26, 1.49, 25.13], [-8.47, 1.49, 25.13]], "largest_force_eV_per_A": 0.212}, "run_times": ["structure search with the learned potential PET-MAD and D3 (124 atoms): 298 s on 16 vCPUs (Intel Xeon).", "r²SCAN+rVV10 potentials and edges of a bulk crystal in our DFT code (4 atoms): 4 s on 16 vCPUs (AMD EPYC).", "HSE06 band edges of a bulk crystal in our DFT code (4 atoms): 6 s on 16 vCPUs (AMD EPYC).", "r²SCAN+rVV10 relaxation of a slab in our DFT code, 5 runs (40 to 124 atoms): 52 to 491 s each on 16 vCPUs (Intel Xeon).", "r²SCAN+rVV10 single point of a slab in our DFT code, 5 runs (40 to 124 atoms): 46 to 305 s each on 16 vCPUs (Intel Xeon)."]}